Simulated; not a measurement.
{"property": "local vibrational modes of a defect", "host": "rock-salt MgO", "formula": "MgO", "defect": "B on a site of Mg paired with F on a site of O", "symbol": "B_Mg–F_O", "charge": "-1", "space_group_of_the_host": "Fm-3m", "series": ["Local modes of B on a site of Mg paired with another defect, in rock-salt MgO", "Local modes of B_Mg–F_O in rock-salt MgO, by charge", "Local modes of B_Mg–F_O(-1) across hosts"], "method": "Every value is calculated by DFT, and not measured, in the plane-wave PAW program VASP 6.6.1, and is in the meta-GGA r²SCAN unless it's under another method's name. The cell has 78 sites, on the lattice of r²SCAN in our DFT code, with one mean-value k-point, a cutoff of 500 eV and the PAW files B_GW, F_GW_new, Mg and O_GW_new. Its charge has a uniform background, and its forces no correction for that. Each run began with a rough one in PBEsol, from neutral atoms, whose mismatch in charge can set off a BRMIX warning there. The form and spin that it starts from were the lowest at this charge in HSE06, in a search of many sites, shapes and spins in our DFT code, on an earlier build, in which this charge is stable for some Fermi levels. That leaves out states whose carrier spreads into the host's bands. Such a search misses a lower form in about 4% of cases. r²SCAN relaxed that start, and moved each light atom (B#1 and F#2) by ±0.02 Å along three axes. The other force constants began as the perfect supercell's in r²SCAN, with guessed springs for new bonds. Those that a local mode needs were then calculated, by further moves along it, until at least 95% of it lay along calculated moves. That analysis is by our own code. To compare methods, the screened hybrid HSE06 and the GGAs PBEsol and RPBE were each set to relax the defect in that cell, and to move it there along the highest of those modes, up to three (only the highest of a degenerate set), allowing for a small change in their shape. All keep that one lattice. Each method's own would change its values. There is no dispersion term, spin–orbit coupling, temperature or zero-point expansion of the lattice.", "lab_check": "For modes of heavier atoms, r²SCAN passed a check against 45 measured lines in semiconductors, with none in an oxide. It found no mode for one. Its harmonic values of the rest were 2.0% off on average and 9% at worst, and its changes between defects in one host were 8% off, with the right sign in 269 of the 270 that were over 3%. HSE06 was about 2% off, and PBEsol and RPBE 3 to 4% too low. Over both H and heavier atoms, 45 isotope shifts were 4.6% off. Most of the measured lines were read in abstracts, reviews and tables, and no mode in a gap of the host's bands was among them.", "known_error": "In 95 defects in oxides, nitrides and other crystals with wide gaps, a cell of about twice this size changed local modes by 0.5% on average and 2.6% at most, but for one that relaxed otherwise. A 2×2×2 k-mesh changed those of about 120 defects by 0.2% on average and 3% at most. Harder PAW files at 950 eV changed 115 defects' modes by 0.5% on average and 7% at most. Moving every atom changed three defects' by at most 0.2%. A mode near a band's edge can count as local in one cell and not in another, and one can be missed if it's weakly localised, above all in a gap, or if it lies mostly on a displaced neighbour. Under 1,000 cm⁻¹ HSE06's values, which come from its forces, are now and then rough. ", "definitions": "A local mode here lies outside the perfect crystal's phonon bands (over 1% above their top, or in a gap and 2.5% clear of them), and has at least 30% of its kinetic energy on the light atoms and their neighbours. The defect's other atoms may have modes of their own, which are given apart, and only where they were calculated and lie over 2% above the bands. The point group is that of the atoms within about 3 Å of the defect, to 0.05 Å. Modes that it makes degenerate are given as one, at their mean, since the cell's shape and its k-points can split them, and can lower the point group too. Wavenumbers are harmonic unless they're called anharmonic, and are for each element's commonest isotope. Whether a mode shows in infrared absorption or Raman scattering isn't calculated. A light atom's force constants and own wavenumbers are with every other atom held, along its three principal axes, and aren't lines of a spectrum. Its quartiles are those of the wavenumbers among which its kinetic energy along that axis is shared once all atoms move. Inside the host's bands these are rough, since they rest mostly on the perfect crystal's force constants, and are no sharp lines. A small v is a vacancy.", "structure_in_r²SCAN": {"shape": "One B lies between the sites, with 1 O at 1.42 Å and 3 Mg at 2.24 to 2.50 Å. One F lies 0.56 Å from a 6-fold site of O, with 4 Mg at 1.87 to 2.18 Å. A 6-fold site of Mg is empty, 1.01 Å from the B and 2.55 Å from the F. Those two atoms are 2.54 Å apart.", "point_group": "C1, but within 0.15 Å of Cs", "atoms_Å": {"B#1": "0.000 0.000 0.000", "F#2": "-0.082 1.305 -2.176", "O#3": "-0.009 -1.302 0.562", "Mg#4": "-0.044 0.984 -4.022", "Mg#5": "-0.043 3.173 -1.700", "Mg#6": "-2.113 0.938 -1.665", "Mg#7": "2.000 0.907 -1.666", "Mg#8": "-0.027 -1.250 -1.864", "Mg#9": "2.148 -1.153 0.361", "Mg#10": "-2.214 -1.110 0.364"}, "largest_force_left_eV/Å": 0.008}, "electrons_in_r²SCAN": {"net_spin_μB": 1, "moments_in_the_atoms'_spheres_μB": {"B#1": 0.38, "O#3": 0.07}, "least_gap_within_one_spin_at_the_k_point_eV": 1.26, "energies_of_other_net_spins_above_it_unrelaxed_eV": {"3 μB": 2.02}}, "top_of_the_host's_phonon_bands_in_r²SCAN": "703 cm⁻¹, from the force constants of a perfect cell of 160 sites. Those lack the long-range field of the longest longitudinal optical waves, which may lie higher, or in a gap. Without that field a gap among the optical bands can also close, and a mode in it then isn't listed.", "local_modes": [{"r²SCAN_wavenumber_cm⁻¹": 1022, "degeneracy": 1, "lies": "46% above the host's phonon bands", "motion": "It mainly stretches O#3–B#1.", "shares_of_its_kinetic_energy": {"B#1": 0.51, "O#3": 0.47}, "moves_for_a_longest_of_1": {"B#1": "-0.04 0.88 -0.48", "O#3": "0.01 -0.72 0.33", "Mg#9": "0.04 0.02 -0.01"}, "changes_of_bonds_with_those_moves": {"B#1–O#3": 1.79, "B#1–Mg#8": 0.11, "B#1–Mg#9": 0.54, "B#1–Mg#10": 0.44}, "direction_of_B#1's_move": "17° from a ⟨110⟩ direction", "isotopes_in_r²SCAN": [{"change": "¹⁰B in place of ¹¹B at B#1", "wavenumber_cm⁻¹": 1048, "shift_cm⁻¹": 25.5}, {"change": "¹⁸O in place of ¹⁶O at O#3", "wavenumber_cm⁻¹": 996, "shift_cm⁻¹": -26.6}], "by_method_cm⁻¹": {"r²SCAN": 1022, "HSE06": 1074, "PBEsol": 988, "RPBE": 967}, "methods'_range_as_%_of_their_mean": 10.6}], "light_atoms_in_r²SCAN": [{"atom": "B#1", "neighbours_Å": {"O#3": 1.418, "Mg#8": 2.245, "Mg#9": 2.465, "Mg#10": 2.503}, "principal_axes": [{"axis": "-0.09 0.86 -0.51", "force_constant_eV/Å²": 23.9, "own_wavenumber_cm⁻¹": 768, "quartiles_cm⁻¹": [300, 1020, 1020]}, {"axis": "-0.14 -0.51 -0.85", "force_constant_eV/Å²": 9.05, "own_wavenumber_cm⁻¹": 473, "quartiles_cm⁻¹": [310, 500, 570]}, {"axis": "0.99 0.00 -0.17", "force_constant_eV/Å²": 7.37, "own_wavenumber_cm⁻¹": 427, "quartiles_cm⁻¹": [330, 430, 510]}]}, {"atom": "F#2", "neighbours_Å": {"Mg#4": 1.874, "Mg#5": 1.929, "Mg#6": 2.126, "Mg#7": 2.18}, "principal_axes": [{"axis": "0.00 -0.06 1.00", "force_constant_eV/Å²": 15.6, "own_wavenumber_cm⁻¹": 472, "quartiles_cm⁻¹": [290, 500, 590]}, {"axis": "0.00 1.00 0.06", "force_constant_eV/Å²": 10.4, "own_wavenumber_cm⁻¹": 385, "quartiles_cm⁻¹": [230, 350, 500]}, {"axis": "1.00 0.00 0.00", "force_constant_eV/Å²": 4.13, "own_wavenumber_cm⁻¹": 243, "quartiles_cm⁻¹": [140, 140, 260]}]}], "bonds_by_method_Å": {"B#1–O#3": {"r²SCAN": 1.418, "HSE06": 1.402, "PBEsol": 1.426, "RPBE": 1.439}, "mean from F#2 to Mg#4 and Mg#5": {"r²SCAN": 1.901, "HSE06": 1.906, "PBEsol": 1.907, "RPBE": 1.913}}, "host_crystal": {"primitive_cell_Å": ["2.1019 -2.1019 0.0000", "-2.1019 0.0000 -2.1019", "2.1019 2.1019 0.0000"], "supercell_matrices": {"78 sites": [[-1, 3, 1], [1, 3, 4], [4, 3, 2]]}}, "run_times": ["r²SCAN relaxation, force constants and local modes, in VASP, in the small cell (78 atoms): 3,561 s on 16 vCPUs (Intel Xeon).", "HSE06 relaxation and displacements, in VASP, in the small cell (78 atoms): 1,239 s on 32 vCPUs (Intel Xeon).", "PBEsol relaxation and displacements, in VASP, in the small cell (78 atoms): 406 s on 16 vCPUs (AMD EPYC).", "RPBE relaxation and displacements, in VASP, in the small cell (78 atoms): 321 s on 16 vCPUs (AMD EPYC).", "r²SCAN single point at another spin, in VASP, in the small cell (78 atoms): 106 s on 16 vCPUs (AMD EPYC)."]}